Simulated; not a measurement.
{"formula": "Cs3NaOs2O9", "space_group": "P6_3/mmc", "property": "effective masses", "method": {"name": "r²SCAN without spin–orbit coupling or phonons, as the bare bands' conductivity masses, averaged over each edge's carriers at 300 K", "program": "The DFT code and BoltzTraP2 26.3.1"}, "notes": ["A carrier's mass is the harmonic mean over directions.", "The distance to the next band is the least at one k-point, among the states within 0.1 eV of the edge.", "The masses are averaged over magnetic domains.", "Spin–orbit coupling on its heavy atoms can change the masses markedly.", "The moments are held in their order, which a real crystal may have lost at 300 K. Another order, even of nearly the same energy, can halve or double a heavy mass.", "Values are capped at 50 mₑ. A heavier mass is only rough, and the interpolation's noise can make it far too light.", "The remaining notes are on the crystal's structure and ground state.", "The ground state's band edges weren't searched for again with spin–orbit coupling, so its gap with that may be too wide. The ground state's two gaps alone don't show whether spin–orbit coupling has inverted the bands.", "The magnetic orders were compared without spin–orbit coupling, which is strong on Os, and can change which is lowest.", "r²SCAN can choose the wrong magnetic order, or give one to a crystal that really has none."], "caution": "Some of these results are doubtful; see the notes after them.", "values": {"electron_mass_mₑ": 17, "electron_masses_by_direction_mₑ": {"in the ab plane": "over 50", "along c": 6.4}, "electron_density_of_states_mass_mₑ": 10, "effective_density_of_conduction_states_at_300_K_per_cm3": 8.5e+20, "distance_to_the_next_conduction_band_of_its_spin_eV": 0.0, "hole_mass_mₑ": 10, "hole_masses_by_direction_mₑ": {"in the ab plane": "over 50", "along c": 3.8}, "hole_density_of_states_mass_mₑ": 9.8, "effective_density_of_valence_states_at_300_K_per_cm3": 7.7e+20, "distance_to_the_next_valence_band_of_its_spin_eV": 0.0}, "structure": {"cell": {"a": 6.352, "c": 14.644}, "sites": [["Cs", "2b", 0, 0, 0.25], ["Cs", "4f", "1/3", "2/3", 0.1018], ["Na", "2a", 0, 0, 0], ["Os", "4f", "1/3", "2/3", 0.652], ["O", "6h", 0.5397, 0.0794, 0.25], ["O", "12k", 0.1908, 0.3816, 0.5925]], "relaxed_in": "r²SCAN", "starting_structure": "a guess, made by putting other elements into another crystal's structure, and relaxing or resizing it with learned potentials"}, "ground_state": {"method": "r²SCAN", "program": "dft", "energy_above_hull_meV_per_atom": 0, "magnetic_order": "antiferromagnetic"}, "notes_on_the_results": {"notes": ["Electrons: 110 mₑ in the ab plane and 6.44 along c, with a harmonic mean of 17.3. Their density-of-states mass, with all bands and valleys, is 10.5 mₑ. At the edge's own wavevector, the next band of its spin lies 0.10 eV higher. Among the states within 0.1 eV of the edge, that vertical distance falls to zero.", "Holes: 64 mₑ in the ab plane and 3.77 along c, with a harmonic mean of 10.1. Their density-of-states mass, with all bands and valleys, is 9.76 mₑ. At the edge's own wavevector, the next band of its spin lies 0.10 eV lower. Among the states within 0.1 eV of the edge, that vertical distance falls to zero.", "The gap of these bands, 0.24 eV, is well under HSE06's, 0.91, but HSE06 can overstate the gaps of such compounds, so either may be the nearer.", "The real crystal may be a metal, without these band edges.", "The magnetic cell is twice as large as the crystal's primitive cell. That folds the bands, so the next band can be the same one, brought from another wavevector.", "The remaining notes are on the crystal's structure and ground state.", "Without a U, the gap in r²SCAN of a compound with moments on an open d shell can be several times too narrow."], "on_the_method": {"known_error": "We have no test on magnets or on bands as narrow as its electrons' and holes', whose masses depend strongly on the functional, and whose real carriers often hop as small polarons."}}, "run_times": {"this_property": ["r²SCAN single point with band energies, 8 runs (60 atoms, 54 k-points, spin-polarised): from 31 s (bands at 1 k-point) to 7.7 min (bands at 160 k-points) on 16 vCPUs (Intel Xeon), summing to 34 min.", "BoltzTraP2, band interpolation and Boltzmann transport (60 atoms, 28 bands, 205 irreducible k-points): 4 s on 4 vCPUs (Intel Xeon).", "Together these used 9.1 vCPU-hours."]}}